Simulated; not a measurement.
{"property": "segregation of a dopant, solute or vacancy to a planar fault", "host": "NiAl", "host_structure": "B2", "fault": "antiphase boundary on (1 1 0), with a shift of 1/2[1 -1 1]", "guest": "Fe on a site of Al", "series": ["Guests on sites of Al at the antiphase boundary on (1 1 0), with a shift of 1/2[1 -1 1] in B2 NiAl"], "definition": "A segregation energy is that of the cell with the guest at a site, less that with it at the reference, 11.2 Å from the fault's middle. A negative one means that the fault binds the guest. As the clean fault relaxed, its two sides moved 0.8 Å sideways from the ideal structure's.", "method": "r²SCAN, with plane waves and PAW, in a fixed periodic cell of 144 sites, in which the faults lie 24 Å apart and the guest 8.1 Å from its images. The learned potential PET-MAD, which knows no charge, relaxed 15 starts, with the guest or its neighbours pushed off each site. r²SCAN relaxed every atom, from each ideal site, keeping each start's symmetry. The plane waves faded out smoothly about a cutoff of 510 eV, with Gaussian smearing of 0.2 eV, and energies are taken to zero width. It was relaxed on 3×3×1 k-points, and its energy is on 9×8×2. The DFT code's search for lower electronic states ran on each final structure, on the coarser mesh, and included magnetic ones. PBEsol and RPBE repeated the main sites as single points on r²SCAN's structures, at 390 and 390 eV. The structures were scaled by 0.999 for PBEsol and 1.018 for RPBE, which brings the pure host to that functional's own volume. There is no spin–orbit coupling, and no vibration or temperature. Neighbours are listed out to 3.03 Å, or to 1.22 times the nearest one's distance if that is more.", "known_errors": "These segregation energies haven't been checked against measurements. Wider or longer cells, or denser k-meshes, moved the energies of ten substitutional solutes in nonmagnetic elemental metals by 0.005 eV (5%) on average, and at most by 0.02. Larger cells weren't tried in compounds. A search with three times the starts and no symmetry changed one of 13 cases drawn at random, none of them an interstitial, by over 0.01 eV. That was Ni in TiN, by 0.06, which can leave its site in several directions. A metal's expansion is an estimate, corrected by the finer mesh's stress and a guessed stiffness, and can differ by 0.05 Å from its relaxed structure's.", "segregation_energy_on_the_site_nearest_the_fault's_middle_eV": {"r2SCAN": -0.111, "PBEsol": -0.127, "RPBE": -0.101}, "agreement": "The methods agree on the sign. They span 0.026, or 23% of their mean size.", "sites": [{"height_ang": -1.08, "segregation_energy_eV": {"r2SCAN": -0.111, "PBEsol": -0.127, "RPBE": -0.101}, "r2SCAN": {"without_the_guest": {"neighbours_ang": "2 Ni at 2.449, 2 Ni at 2.477, 2 Ni at 2.484, 1 Ni at 2.497, 2 Al at 2.736, 2 Al at 2.827, 2 Al at 2.864", "bader_charge_e": 1.84}, "neighbours_ang": "2 Ni at 2.470, 2 Ni at 2.476, 1 Ni at 2.485, 2 Ni at 2.497, 2 Al at 2.644, 1 Al at 2.829, 2 Al at 2.849, 1 Al at 2.877", "move_off_the_site_ang": 0.08, "bader_charge_e": 0.22, "moment_muB": 2.96, "segregation_on_the_coarser_mesh_eV": -0.071}}, {"height_ang": -3.05, "segregation_energy_eV": {"r2SCAN": -0.054, "PBEsol": -0.055, "RPBE": -0.047}, "r2SCAN": {"without_the_guest": {"neighbours_ang": "2 Ni at 2.468, 6 Ni at 2.481, 2 Al at 2.827, 3 Al at 2.863, 1 Al at 2.890", "bader_charge_e": 1.96}, "neighbours_ang": "2 Ni at 2.452, 4 Ni at 2.474, 2 Ni at 2.477, 2 Al at 2.808, 3 Al at 2.855, 1 Al at 2.889", "move_off_the_site_ang": 0.01, "bader_charge_e": 0.38, "moment_muB": 2.99, "segregation_on_the_coarser_mesh_eV": -0.017}}, {"height_ang": -5.09, "segregation_energy_eV": {"r2SCAN": -0.009}, "r2SCAN": {"without_the_guest": {"neighbours_ang": "4 Ni at 2.478, 4 Ni at 2.482, 3 Al at 2.859, 2 Al at 2.864, 1 Al at 2.890", "bader_charge_e": 1.93}, "neighbours_ang": "2 Ni at 2.468, 4 Ni at 2.473, 2 Ni at 2.480, 1 Al at 2.839, 2 Al at 2.846, 2 Al at 2.854, 1 Al at 2.885", "move_off_the_site_ang": 0.01, "bader_charge_e": 0.38, "moment_muB": 2.99, "segregation_on_the_coarser_mesh_eV": 0.013}}, {"height_ang": -9.14, "segregation_energy_eV": {"r2SCAN": 0.006}, "r2SCAN": {"without_the_guest": {"neighbours_ang": "8 Ni at 2.479, 5 Al at 2.864, 1 Al at 2.869", "bader_charge_e": 1.94}, "neighbours_ang": "6 Ni at 2.472, 2 Ni at 2.476, 2 Al at 2.849, 3 Al at 2.854, 1 Al at 2.859", "move_off_the_site_ang": 0.0, "bader_charge_e": 0.39, "moment_muB": 3.01, "segregation_on_the_coarser_mesh_eV": 0.013}}, {"height_ang": -11.16, "role": "the reference", "stands_at_eV": 0.0, "r2SCAN": {"without_the_guest": {"neighbours_ang": "8 Ni at 2.481, 6 Al at 2.864", "bader_charge_e": 1.94}, "neighbours_ang": "8 Ni at 2.474, 4 Al at 2.851, 2 Al at 2.855", "move_off_the_site_ang": 0.0, "bader_charge_e": 0.39, "moment_muB": 3.0}}], "relaxation_volume_at_the_reference_from_the_cell's_pressure_r2SCAN_ang3": -0.5, "clean_fault_r2SCAN": {"energy_mJ_per_m2": 550, "expansion_along_the_normal_ang": 0.09, "volume_for_each_site_ang3": 11.79}, "perfect_crystal_r2SCAN": {"space_group": "Pm-3m (221)", "unstrained_cell_to_which_the_indices_refer": {"a_ang": 2.864, "b_ang": 2.864, "c_ang": 2.864, "alpha": 90.0, "beta": 90.0, "gamma": 90.0}, "bulk_modulus_at_fixed_shape_and_sites_GPa": 176}, "structures_r2SCAN": {"about": "The atoms are those nearest the guest, in Å from it, with z along the fault's normal.", "cell_ang": [[0.0, 8.1, 0.0], [-8.592, 0.0, 0.0], [-1.432, -2.842, 24.389]], "at_a_height_of_-1.08_ang": ["Fe 0.000 0.000 0.000", "Ni -1.447 -2.000 -0.032", "Ni 1.448 -2.003 -0.030", "Ni 1.412 2.033 -0.015", "Ni -1.415 2.034 -0.015", "Ni 0.001 1.314 2.110", "Ni 1.406 0.035 -2.061", "Ni -1.410 0.035 -2.061", "Al -1.418 -0.731 2.107", "Al 1.419 -0.733 2.108", "Al 0.000 -1.982 -2.018", "Al 2.846 0.034 -0.074", "Al -2.849 0.034 -0.074", "Al -0.001 2.049 -2.019", "Ni -0.001 -2.757 2.085", "Ni 2.861 1.288 2.087", "Ni -2.862 1.289 2.086", "Al -0.001 -4.018 -0.068", "Al 2.862 -1.990 -2.040", "Al -2.865 -1.989 -2.041", "Al 2.858 2.056 -2.034", "Al -2.860 2.057 -2.034", "Al -0.001 0.055 -4.087", "Ni 0.000 -0.744 4.119", "Al -1.433 3.315 2.131", "Al 1.434 3.316 2.131", "Ni -2.865 -2.762 2.092", "Ni 2.866 -2.763 2.093", "Al -1.434 1.285 4.102", "Al 1.434 1.286 4.102"], "at_the_reference": ["Fe 0.000 0.000 0.000", "Ni -1.429 -2.020 0.001", "Ni 1.428 2.019 0.002", "Ni 1.430 -0.003 2.019", "Ni -1.429 0.001 -2.020", "Ni -1.430 2.020 0.001", "Ni -1.429 -0.002 2.020", "Ni 1.428 0.000 -2.021", "Ni 1.430 -2.020 0.002", "Al 0.000 2.014 2.015", "Al 0.000 -2.017 2.015", "Al 0.000 -2.015 -2.017", "Al 0.000 2.017 -2.017", "Al 2.855 0.000 0.000", "Al -2.855 0.000 -0.001", "Al 0.000 0.002 -4.049", "Al 2.864 2.024 2.024", "Al -2.865 2.024 2.023", "Al 0.000 4.050 0.000", "Al 2.864 -2.024 -2.025", "Al 2.864 2.026 -2.026", "Al 2.865 -2.027 2.024", "Al -2.864 -2.026 2.024", "Al -2.865 -2.024 -2.026", "Al 0.000 0.005 4.052", "Al -2.865 2.026 -2.026"]}, "run_times": ["r²SCAN relaxation of the perfect crystal, in the DFT code (2 atoms): 16 s on 8 vCPUs (AMD EPYC).", "a search of a boundary's structures on the learned potential PET-MAD (24 atoms): 40 s on 16 vCPUs (AMD EPYC).", "r²SCAN relaxation of a fault, with single points of it and of the perfect crystal, in the DFT code (24 atoms): 543 s on 16 vCPUs (AMD EPYC).", "a search of a guest's sites and forms on the learned potential PET-MAD (144 atoms): 31 s on 16 vCPUs (Intel Xeon).", "r²SCAN runs of the wide cell without a guest, in the DFT code, 2 runs (144 atoms): 373 to 497 s each on 16 vCPUs (AMD EPYC).", "r²SCAN relaxation and single point of a guest at one site, in the DFT code, 4 runs (144 atoms): 61 to 72 s each on one H200.", "r²SCAN relaxation and single point of a guest at one site, in the DFT code (144 atoms): 76 s on one H100.", "PBEsol search for the perfect crystal's volume, in the DFT code (2 atoms): 5 s on 8 vCPUs (AMD EPYC).", "PBEsol single points on r²SCAN's structures, in the DFT code, 3 runs (144 atoms): 543 to 650 s each on 32 vCPUs (AMD EPYC).", "RPBE search for the perfect crystal's volume, in the DFT code (2 atoms): 7 s on 8 vCPUs (AMD EPYC).", "RPBE single points on r²SCAN's structures, in the DFT code, 3 runs (144 atoms): 657 to 1,024 s each on 32 vCPUs (AMD EPYC, Intel Xeon)."]}